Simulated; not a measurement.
{"formula": "La4IrTe3", "space_group": "P2/c", "property": "orbital make-up of the electronic states", "method": {"name": "r²SCAN+rVV10, with Löwdin's projections of the states", "program": "our DFT code", "known_error": "In our tests on 61 crystals, our DFT code and VASP agreed within 0.05 eV on a centre and 1 point on a share nine times in ten, but another choice of orbitals often changes a share by 10 to 60% of itself, and typically moves a centre by 0.1 eV, or by 0.3 for an early metal's d and 0.7 for a metal's p."}, "notes": ["Our DFT code projects the states on free atoms' orbitals, made orthogonal by Löwdin's method, and our own script averages over energy, so counts and shares are approximate.", "A shell's centre is the mean energy of the middle 80% of its filled states, over all its element's atoms, and its marks are the means around their 10% and 90% points. Its count includes its share of the bonds, so a formally empty shell has one too.", "Energies are from the Fermi level, and states are counted down to −12 eV, or −17 for La 5d, Te 5s and Te 5p. A shell may have gaps between its marks, so its centre is a mean and needn't be a level. Weight in a distant band can pull a mark far out, and the centre too.", "Densities of states are of both spins, and are converged to about 5%, except beside narrow peaks and in dips. Those at the Fermi level are averaged over about 0.1 eV, so beside a steep edge they take in its tail.", "The rest of the states lies in shells that aren't named, such as most elements' outer s, or in no orbital, as between the atoms. Most metals' empty p shells aren't projected on, so their neighbours' counts and shares take in part of that weight.", "The d shell of La is wide enough to take in part of the neighbours' states, so its weight in the filled states and at the Fermi level can be too high.", "The f shell of La is empty in the free atom, so its count is mixed in from other states, and its weight in the filled states and at the Fermi level depends much on the projection.", "These states are calculated without spin–orbit coupling, which would split Ir 5d and Te 5p."], "caution": "The crystal's structure or ground state is in some doubt; see the notes after the results.", "structure": {"cell": {"a": 7.986, "b": 9.138, "c": 7.617, "beta": 108.96}, "sites": [["La", "4g", 0.2085, 0.1117, 0.0157], ["La", "4g", 0.234, 0.347, 0.4785], ["Ir", "2e", 0, 0.1244, 0.25], ["Te", "2e", 0, 0.6177, 0.25], ["Te", "2f", 0.5, 0.3842, 0.25], ["Te", "2f", 0.5, 0.8785, 0.25]], "relaxed_in": "r²SCAN+rVV10", "starting_structure": "a guess, made by putting other elements into another crystal's structure, and relaxing or resizing it with learned potentials"}, "values": {"filled_shells": {"La 5d": {"electrons_per_atom": 2.1, "centre_eV": -2.72, "lower_mark_eV": null, "upper_mark_eV": -0.2}, "La 4f": {"electrons_per_atom": 0.2, "centre_eV": -2.39, "lower_mark_eV": -3.7, "upper_mark_eV": -0.3}, "Ir 5d": {"electrons_per_atom": 7.9, "centre_eV": -2.66, "lower_mark_eV": -3.2, "upper_mark_eV": -2.2}, "Te 5s": {"electrons_per_atom": 1.6, "centre_eV": -11.77, "lower_mark_eV": -12.1, "upper_mark_eV": -11.6}, "Te 5p": {"electrons_per_atom": 4.5, "centre_eV": -3.47, "lower_mark_eV": -4.4, "upper_mark_eV": -2.4}}, "states_at_the_fermi_level_per_eV_per_atom": 0.55, "mean_states_per_eV_per_atom_in_ranges_from_the_fermi_level": {"−1.5 to 0 eV": 0.25, "−0.3 to 0 eV": 0.74, "0 to 0.3 eV": 0.53, "0 to 1.5 eV": 0.84}, "shares_at_the_fermi_level_percent": {"La 5d": 73, "La 4f": 6, "Te 5p": 5, "Ir 5d": 2, "the rest": 14}, "states_at_the_fermi_level_per_eV_per_atom_of_its_element": {"La 5d": 0.8, "La 4f": 0.065, "Ir 5d": 0.11, "Te 5s": 0.004, "Te 5p": 0.067}}, "ground_state": {"method": "r²SCAN+rVV10", "program": "our DFT code", "energy_above_hull_meV_per_atom": 6, "magnetic_order": "ferromagnetic", "kind_of_order_is_decided_in_this_method": false}, "notes_on_the_results": {"notes": ["Part of La 5d lies far down, among the s bands, which pull its lower mark down to −6.5 eV, so that isn't given as a value.", "Within 1.5 eV of the Fermi level the density of states, per eV and atom and averaged over about 0.1 eV, is highest (2.07) at the upper end of that range. Unaveraged, it is under 0.002, as in a gap or a very light band, from about −2.02 to −0.77 eV.", "The remaining notes are on the crystal's structure and ground state.", "Learned potentials relaxed some other structures of this formula and put them higher, and DFT didn't calculate them, so one may still be lower.", "The magnetic order is undecided, since a rougher run with opposed spins, which are slight within the atomic spheres, ended near or below parallel spins and wasn't followed up. DFT often gives a metal weak moments that the real one lacks, so this one's may not be real."]}, "run_times": {"this_property": ["Our DFT code, r²SCAN+rVV10 single point with density of states (16 atoms, 100 k-points, 648-point k-mesh for the density of states, spin-polarised): 4.7 min on 16 vCPUs (AMD EPYC)."]}}